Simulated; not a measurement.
{"formula": "Fr4HgSb2", "space_group": "R-3m", "property": "Bader charges", "method": {"name": "r²SCAN+rVV10, with Bader's analysis of the density", "program": "our DFT code", "known_error": "In our tests on over 100 crystals, our DFT code's and VASP's mean charges of an element differed by 0.01 e in the median, and by about 0.3 e at most, in perchlorates, where our DFT code's match a calculation with all the electrons."}, "notes": ["A Bader charge is not an oxidation state: in a salt it's usually smaller, and in an alloy it also counts how the atoms share the space.", "Our own script averages the atoms' charges, and gives any maximum of the density on a bond between two like atoms of a non-metal or metalloid to those atoms.", "The values leave out spin–orbit coupling.", "The remaining notes are on the crystal's structure and ground state.", "Nearly all the compounds of Fr from which the hull is built are copies of like elements' compounds, so a missing competing phase is likelier than usual.", "Without spin–orbit coupling, a narrow gap in r²SCAN+rVV10 of a compound of Sb, Te, Hg or Tl can be too wide as well as too narrow."], "values": {"mean_charges_e": {"Fr": 0.69, "Hg": -0.49, "Sb": -1.13}, "mean_basin_volumes_Å3": {"Fr": 51.2, "Hg": 39.4, "Sb": 61.7}}, "structure": {"cell": {"a": 6.538, "c": 31.422}, "sites": [["Fr", "6c", 0, 0, 0.2072], ["Fr", "6c", 0, 0, 0.3737], ["Hg", "3a", 0, 0, 0], ["Sb", "6c", 0, 0, 0.0847]], "relaxed_in": "r²SCAN+rVV10", "starting_structure": "a guess, made by putting other elements into another crystal's structure, with its cell estimated from like compounds, by learned potentials and a fit to DFT's volumes"}, "ground_state": {"method": "r²SCAN+rVV10", "program": "our DFT code", "energy_above_hull_meV_per_atom": 0, "magnetic_order": "none"}, "notes_on_the_results": {"notes": ["The basins leave out 5% of the cell, where the density is under 0.001 electrons per bohr³."]}, "run_times": {"this_property": ["Our DFT code, r²SCAN+rVV10 single point with Bader charges (7 atoms, 108 k-points): 58 s on 4 vCPUs (Intel Xeon)."]}}